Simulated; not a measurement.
{"formula": "KHg2O2I", "space_group": "P6_222", "property": "Bader charges", "method": {"name": "r²SCAN+rVV10, with Bader's analysis of the density", "program": "our DFT code", "known_error": "In our tests on over 100 crystals, our DFT code's and VASP's mean charges of an element differed by 0.01 e in the median, and by about 0.3 e at most, in perchlorates, where our DFT code's match a calculation with all the electrons."}, "notes": ["A Bader charge is not an oxidation state: in a salt it's usually smaller, and in an alloy it also counts how the atoms share the space.", "Our own script averages the atoms' charges, and gives any maximum of the density on a bond between two like atoms of a non-metal or metalloid to those atoms.", "The values leave out spin–orbit coupling.", "The remaining notes are on the crystal's structure and ground state.", "The gap in r²SCAN+rVV10 is typically 20 to 30% too narrow, by our tests.", "With spin–orbit coupling a gap in r²SCAN+rVV10 is usually too narrow, so it needn't be nearer the real one than the gap without."], "values": {"mean_charges_e": {"K": 0.85, "Hg": 0.87, "O": -1.0, "I": -0.58}, "mean_basin_volumes_Å3": {"K": 19.5, "Hg": 25.0, "O": 15.1, "I": 46.3}}, "structure": {"cell": {"a": 6.869, "c": 10.719}, "sites": [["K", "3a", 0, 0, 0], ["Hg", "6f", 0.5, 0, 0.1681], ["O", "6j", 0.1624, 0.3248, 0.5], ["I", "3d", 0.5, 0, 0.5]], "relaxed_in": "r²SCAN+rVV10", "starting_structure": "a guess, made by putting other elements into another crystal's structure, and relaxing or resizing it with learned potentials"}, "ground_state": {"method": "r²SCAN+rVV10", "program": "our DFT code", "energy_above_hull_meV_per_atom": 0, "magnetic_order": "none"}, "run_times": {"this_property": ["Our DFT code, r²SCAN+rVV10 single point with Bader charges (18 atoms, 144 k-points): 87 s on 4 vCPUs (Intel Xeon)."]}}